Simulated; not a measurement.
{"material": "Fm-3m VH₂(111) on 6H SiC(10-10)", "family": "metals on semiconductors and insulators", "design": {"substrate": "SiC 6H", "film": "VH2", "fit": 1}, "method": "One abrupt interface between two stoichiometric slabs in vacuum, at 0 K, with the film strained to the substrate. Indices are on the axes of each space group's standard setting. Each crystal was relaxed beforehand in r²SCAN+rVV10 in VASP. The learned potential PET-MAD ranked its faces and endings, and with D3 chose the arrangement, and but for magnetic metals and some other magnets set the film's thinning and inner displacements and each slab's far face, which DFT holds as they are. r²SCAN+rVV10 in our DFT code (PAW, 480 eV, dipole correction) relaxed up to 6 Å on each side of the interface, and the same atoms of each slab alone, for up to three pairs of endings. The values are those of the pair with the highest work of separation less the cost of its two cuts, which is the potential's less what the bare slabs gain in DFT. Band edges are those of the unstrained bulk crystals in HSE06, plus any spin–orbit shift from r²SCAN in VASP, lined up by the atoms' potentials in each slab's middle, and followed to the interface along any field there.", "check_against_measurements": {"summary": "The barriers were compared with published measurements on 249 pairs, whatever face was measured and with a pair's two barriers related by its measured gap, and were 0.45 eV off for electrons and 0.53 for holes (root mean square), with the largest misses on wide gaps. Their differences between two substrates under one metal beat predicting none, though for electrons only narrowly without the gaps of over 5 eV, but those between two metals on one substrate didn't: they were 0.44 eV off against 0.38, though 70% of those measured at 0.2 eV or more had the right sign. The works were compared with those of 62 pairs, mostly from liquid drops on ceramics or glass and then raised by 28% (the median by which the solid metals' calculated surface energies exceed their liquids' measured surface tensions), and were 0.76 J/m² too high on average, most of all on nitrides, SiC and diamond, and their differences were worse than predicting none (1.04 against 0.54 J/m²). The dipole is unchecked. Where two metals' barriers were calculated to differ by 0.65 eV or more, the measured difference was typically a third of that, so a ranking of metals is the calculation's, and may not hold in real contacts. The 25 electron barriers that were calculated at 0.6 eV or less, with 1.5 eV or more for holes, were 0.5 eV too low on average. About a fifth of the library was added after this comparison: most of its magnets, ordered alloys and semimetals, every crystal of over 24 atoms, and those with Pr, Nd or a noble gas. Eleven electron barriers with those metals, seven of them Cr's, were then 0.77 eV off, or 0.43 without Cr on BN, which was 2.2 eV too low. Three more were stopped unfinished.", "properties": {"electron barrier": {"bar": "missed, with an error in a change of substrate of 0.63 eV, against a bar of 0.40 and 1.31 for predicting no change", "least_change_taken_as_resolved": "0.65 eV"}, "hole barrier": {"bar": "missed, with an error in a change of substrate of 0.80 eV, against a bar of 0.40 and 1.71 for predicting no change", "least_change_taken_as_resolved": "0.8 eV"}}, "failed": {"a barrier's change between two metals on one substrate": "an error of 0.44 eV, against a bar of 0.40 and 0.38 for predicting no change", "work of separation": "an error in a change of 1.04 J/m², against a bar of 0.45 and 0.54 for predicting no change"}}, "known_limit": "Against measurements of liquid metals on crystals with a gap, this method's works of separation did worse than predicting no change. They are those of ideal, clean faces, and can be many times the measured ones, above all on diamond, SiC and nitrides.", "warnings": ["VH₂ is taken to have no magnetic order, and so has no spin here, whether or not r²SCAN would give it a moment.", "Nothing tests how far the two crystals would react in time, or whether this interface could be grown. Other faces, endings or oxygen contents can give very different values."], "caution": "Some of these results are doubtful; see the notes after them.", "substrate": {"formula": "SiC", "space_group": "P6_3mc (6H)", "lattice_lengths_A": [3.074, 3.074, 15.086], "face": "(10-10)", "cells_in_the_ending": 1, "outer_planes_before_relaxing": "SiC, Si₂C₂ at 0.9 Å, Si₂C₂ at 1.8 Å, Si₂C₂ at 2.7 Å (the cut goes through a plane of Si₂C₂, and leaves it partly filled, with SiC)", "on_the_relaxed_bare_face": "each element's outermost atom lies at a depth of 0.0 Å for C and 0.0 Å for Si", "hse06_gap_eV": 2.91, "r2scan_rvv10_gap_without_spin_orbit_coupling_eV": 2.36, "spin_orbit_coupling_included": false, "bare_ionisation_energy_eV": 6.39, "bare_electron_affinity_eV": 3.47}, "film": {"formula": "VH2", "space_group": "Fm-3m", "lattice_lengths_A": [4.182, 4.182, 4.182], "face": "(111)", "cells_in_the_ending": 1, "outer_planes_before_relaxing": "H, V at 0.6 Å, H at 1.2 Å, H at 2.4 Å", "on_the_relaxed_bare_face": "each element's outermost atom lies at a depth of 0.0 Å for H and 0.8 Å for V", "note": "The lattice lengths are the unstrained crystal's, and the bare levels the strained film's.", "bare_work_function_eV": 4.49}, "fit": "6 cells of VH₂(111) on 1 of SiC(10-10), with [10-1] along [1-210], in 46.4 Å² and 156 atoms; the film is strained by +4.0% and −1.8% in the plane and −0.6% along its normal", "values": {"electron_barrier_eV": 1.24, "hole_barrier_eV": 1.68, "shortest_distance_across_A": 2.02}, "standard_errors": {"electron_barrier_eV": 0.09, "hole_barrier_eV": 0.09, "shortest_distance_across_A": 0.11}, "definitions": {"electron_barrier_eV": "The substrate's conduction edge less the Fermi level.", "hole_barrier_eV": "The Fermi level less the substrate's valence edge.", "shortest_distance_across_A": "The shortest distance between an atom of the substrate and one of the film.", "standard_errors": "Rough allowances for tied endings, a field in a slab, charge in r²SCAN's bands or a semimetal's gap on the k-mesh. They aren't statistical, and leave out the method's own error."}, "search": ["the learned potential PET-MAD, with D3's dispersion, relaxed 48 placings of 3 pairs of endings, and has a work of separation of 2.94 J/m² for this one", "SiC ends, before relaxing and in one cell of its face, in SiC, Si₂C₂ at 0.9 Å, Si₂C₂ at 1.8 Å, Si₂C₂ at 2.7 Å (the cut goes through a plane of Si₂C₂, and leaves it partly filled, with SiC)", "VH₂ ends, before relaxing and in one cell of its face, in H, V at 0.6 Å, H at 1.2 Å, H at 2.4 Å"], "bonding": "shortest distance across 2.02 Å (V–C, the film's atom first); contacts within 1.17 times their covalent radii and 0.7 Å of both atoms' shortest: V–C 8.6 per nm² at 2.02–2.43 Å, V–Si 8.6 per nm² at 2.51–2.73 Å", "structure": {"cell_A": [[3.074, 0.0, 0.0], [0.0, 15.086, 0.0], [0.0, 0.0, 40.96]], "symbols": "Si C Si Si C C Si Si C C Si Si C C Si Si C C Si Si C C Si Si C C Si Si C C Si Si C C Si Si C C Si Si C C Si Si C C Si Si C C Si Si C C Si Si C C Si Si C C Si Si C C Si Si C C Si Si C C Si Si C C Si Si C C Si C H V H H V H H V H H V H H V H H V H H V H H V H H V H H V H H V H H V H H V H H V H H V H H V H H V H H V H H V H H V H H V H H V H H V H H V H", "substrate_atoms": 84, "positions_from_the_learned_potential_A": [[1.54, 0.1, 6.79], [1.54, 1.81, 6.72], [3.07, 12.49, 7.47], [0.0, 2.55, 7.36], [0.0, 14.34, 7.38], [3.07, 4.35, 7.6], [1.54, 5.1, 8.21], [1.53, 10.03, 8.49], [1.53, 6.9, 8.47], [1.54, 11.89, 8.34], [0.0, 0.03, 9.26], [3.07, 7.5, 9.18], [3.07, 9.42, 9.26], [0.0, 1.88, 9.25], [1.54, 12.57, 10.14], [1.54, 2.53, 10.1], [1.54, 14.43, 10.1], [1.54, 4.4, 10.13], [3.07, 5.03, 10.99], [3.07, 10.05, 11.05], [3.07, 6.92, 11.03], [3.07, 11.93, 11.0], [1.54, 0.02, 11.9], [1.54, 7.52, 11.89], [1.54, 9.43, 11.9], [1.54, 1.89, 11.9], [3.07, 12.57, 12.78], [3.07, 2.52, 12.78], [3.07, 14.46, 12.78], [3.07, 4.41, 12.78], [1.54, 5.03, 13.67], [1.54, 10.06, 13.67], [1.54, 6.92, 13.67], [1.54, 11.95, 13.67], [0.0, 0.0, 14.56], [0.0, 7.55, 14.56], [0.0, 9.44, 14.56], [0.0, 1.9, 14.56], [1.54, 12.57, 15.45], [1.54, 2.52, 15.45], [1.54, 14.46, 15.45], [1.54, 4.41, 15.45], [0.0, 5.03, 16.33], [0.0, 10.06, 16.33], [0.0, 6.92, 16.33], [0.0, 11.95, 16.33], [1.54, 0.0, 17.22], [1.54, 7.55, 17.22], [1.54, 9.44, 17.22], [1.54, 1.9, 17.22], [3.07, 12.57, 18.11], [3.07, 2.52, 18.11], [3.07, 14.46, 18.11], [3.07, 4.41, 18.11], [1.54, 5.03, 19.0], [1.54, 10.06, 19.0], [1.54, 6.92, 19.0], [1.54, 11.95, 19.0], [0.0, 15.08, 19.94], [0.0, 7.55, 19.83], [0.0, 9.43, 19.8], [3.07, 1.89, 19.92], [1.54, 12.6, 20.79], [1.54, 2.48, 20.83], [1.54, 14.48, 20.87], [1.54, 4.38, 20.8], [0.0, 5.01, 21.65], [0.0, 10.1, 21.52], [0.0, 6.89, 21.58], [0.0, 11.97, 21.65], [1.54, 15.03, 22.77], [1.54, 7.58, 22.36], [1.54, 9.43, 22.29], [1.53, 1.87, 22.68], [0.0, 12.59, 23.49], [3.07, 2.49, 23.55], [0.0, 14.45, 23.66], [3.07, 4.38, 23.49], [1.54, 5.09, 24.26], [1.54, 10.13, 24.02], [1.54, 6.92, 24.14], [1.54, 11.91, 24.27], [0.0, 7.71, 24.76], [0.0, 9.46, 24.71], [1.55, 10.2, 34.24], [1.55, 11.88, 33.48], [0.01, 11.08, 32.97], [1.55, 11.89, 31.74], [0.01, 11.08, 31.14], [1.55, 10.27, 30.56], [0.01, 11.18, 29.34], [1.54, 10.34, 28.82], [1.54, 12.04, 28.21], [1.54, 10.39, 27.04], [1.54, 12.09, 26.34], [0.0, 11.21, 26.15], [0.01, 7.68, 34.24], [0.01, 9.36, 33.48], [1.55, 8.56, 32.97], [0.01, 9.37, 31.74], [1.55, 8.57, 31.14], [0.01, 7.76, 30.56], [1.55, 8.56, 29.36], [0.01, 7.69, 28.85], [0.01, 9.45, 28.5], [0.01, 7.67, 27.14], [0.0, 9.49, 26.72], [1.54, 8.59, 26.39], [1.55, 5.17, 34.24], [1.55, 6.85, 33.48], [0.01, 6.05, 32.97], [1.55, 6.86, 31.74], [0.01, 6.05, 31.14], [1.55, 5.24, 30.56], [0.01, 5.95, 29.34], [1.55, 5.14, 28.75], [1.55, 6.86, 28.32], [1.55, 5.05, 26.98], [1.54, 6.84, 26.53], [0.0, 6.01, 26.05], [0.01, 2.65, 34.24], [0.01, 4.34, 33.48], [1.55, 3.53, 32.97], [0.01, 4.34, 31.74], [1.55, 3.54, 31.14], [0.01, 2.73, 30.56], [1.55, 3.44, 29.33], [0.01, 2.67, 28.68], [0.01, 4.35, 28.11], [0.02, 2.58, 26.88], [0.01, 4.28, 26.25], [1.55, 3.47, 25.65], [1.55, 0.14, 34.24], [1.55, 1.82, 33.48], [0.01, 1.02, 32.97], [1.55, 1.83, 31.74], [0.01, 1.03, 31.14], [1.55, 0.22, 30.56], [0.01, 0.99, 29.32], [1.55, 0.21, 28.65], [1.55, 1.89, 28.04], [1.54, 0.15, 26.79], [1.57, 1.81, 26.2], [0.03, 1.16, 25.43], [0.01, 12.71, 34.24], [0.01, 14.39, 33.48], [1.55, 13.59, 32.97], [0.01, 14.4, 31.74], [1.55, 13.6, 31.14], [0.01, 12.79, 30.56], [1.54, 13.64, 29.32], [0.01, 12.87, 28.7], [0.01, 14.54, 28.03], [0.0, 12.94, 26.87], [0.0, 14.56, 25.98], [1.54, 13.72, 25.58]], "relaxed_positions_A": [[1.54, 0.1, 6.79], [1.54, 1.81, 6.72], [3.07, 12.49, 7.47], [0.0, 2.55, 7.36], [0.0, 14.34, 7.38], [3.07, 4.35, 7.6], [1.54, 5.1, 8.21], [1.53, 10.03, 8.49], [1.53, 6.9, 8.47], [1.54, 11.89, 8.34], [0.0, 0.03, 9.26], [3.07, 7.5, 9.18], [3.07, 9.42, 9.26], [0.0, 1.88, 9.25], [1.54, 12.57, 10.14], [1.54, 2.53, 10.1], [1.54, 14.43, 10.1], [1.54, 4.4, 10.13], [3.07, 5.03, 10.99], [3.07, 10.05, 11.05], [3.07, 6.92, 11.03], [3.07, 11.93, 11.0], [1.54, 0.02, 11.9], [1.54, 7.52, 11.89], [1.54, 9.43, 11.9], [1.54, 1.89, 11.9], [3.07, 12.57, 12.78], [3.07, 2.52, 12.78], [3.07, 14.46, 12.78], [3.07, 4.41, 12.78], [1.54, 5.03, 13.67], [1.54, 10.06, 13.67], [1.54, 6.92, 13.67], [1.54, 11.95, 13.67], [0.0, 0.0, 14.56], [0.0, 7.55, 14.56], [0.0, 9.44, 14.56], [0.0, 1.9, 14.56], [1.54, 12.57, 15.45], [1.54, 2.52, 15.45], [1.54, 14.46, 15.45], [1.54, 4.41, 15.45], [0.0, 5.03, 16.33], [0.0, 10.06, 16.33], [0.0, 6.92, 16.33], [0.0, 11.95, 16.33], [1.54, 0.0, 17.22], [1.54, 7.55, 17.22], [1.54, 9.44, 17.22], [1.54, 1.9, 17.22], [3.07, 12.57, 18.11], [3.07, 2.52, 18.11], [3.07, 14.46, 18.11], [3.07, 4.41, 18.11], [1.54, 5.03, 19.0], [1.54, 10.06, 19.0], [1.54, 6.92, 19.0], [1.54, 11.95, 19.0], [-0.0, 15.08, 19.94], [0.0, 7.55, 19.85], [0.0, 9.43, 19.81], [3.07, 1.89, 19.92], [1.54, 12.59, 20.79], [1.53, 2.49, 20.82], [1.54, 14.48, 20.86], [1.54, 4.38, 20.8], [-0.0, 5.01, 21.66], [0.0, 10.1, 21.54], [0.0, 6.89, 21.62], [0.0, 11.97, 21.65], [1.54, 15.03, 22.75], [1.54, 7.59, 22.41], [1.54, 9.44, 22.33], [1.52, 1.87, 22.67], [0.0, 12.58, 23.49], [3.06, 2.51, 23.54], [0.0, 14.44, 23.64], [3.07, 4.39, 23.49], [1.53, 5.07, 24.34], [1.54, 10.13, 24.06], [1.54, 6.91, 24.21], [1.54, 11.92, 24.28], [0.0, 7.72, 24.84], [0.0, 9.47, 24.74], [1.56, 10.23, 34.34], [1.56, 11.91, 33.58], [0.02, 11.11, 33.07], [1.56, 11.92, 31.84], [0.02, 11.11, 31.24], [1.56, 10.3, 30.67], [0.02, 11.21, 29.44], [1.56, 10.37, 28.91], [1.56, 12.09, 28.24], [1.55, 10.44, 27.08], [1.55, 12.16, 26.35], [0.01, 11.24, 26.1], [0.02, 7.71, 34.34], [0.02, 9.39, 33.58], [1.56, 8.59, 33.07], [0.02, 9.4, 31.84], [1.56, 8.6, 31.24], [0.02, 7.79, 30.67], [1.56, 8.61, 29.45], [0.02, 7.73, 28.92], [0.02, 9.5, 28.53], [0.01, 7.71, 27.22], [0.01, 9.53, 26.75], [1.55, 8.61, 26.38], [1.56, 5.2, 34.34], [1.56, 6.88, 33.58], [0.02, 6.08, 33.07], [1.56, 6.89, 31.84], [0.02, 6.08, 31.24], [1.56, 5.27, 30.67], [0.02, 5.99, 29.44], [1.56, 5.15, 28.86], [1.56, 6.88, 28.4], [1.56, 5.05, 27.12], [1.55, 6.84, 26.63], [0.01, 5.99, 26.12], [0.02, 2.68, 34.34], [0.02, 4.36, 33.58], [1.56, 3.56, 33.07], [0.02, 4.37, 31.84], [1.56, 3.57, 31.24], [0.02, 2.76, 30.67], [1.56, 3.45, 29.43], [0.03, 2.67, 28.8], [0.03, 4.37, 28.25], [0.05, 2.55, 26.97], [0.03, 4.28, 26.48], [1.57, 3.53, 25.68], [1.56, 0.17, 34.34], [1.56, 1.85, 33.58], [0.02, 1.05, 33.07], [1.56, 1.86, 31.84], [0.02, 1.06, 31.24], [1.56, 0.24, 30.67], [0.03, 1.0, 29.42], [1.56, 0.24, 28.74], [1.57, 1.92, 28.12], [1.56, 0.18, 26.81], [1.6, 1.85, 26.26], [0.04, 1.29, 25.28], [0.02, 12.74, 34.34], [0.02, 14.42, 33.58], [1.56, 13.62, 33.07], [0.02, 14.43, 31.84], [1.56, 13.63, 31.24], [0.02, 12.82, 30.67], [1.56, 13.67, 29.42], [0.02, 12.9, 28.8], [0.02, 14.57, 28.09], [0.01, 13.02, 26.87], [0.01, 14.63, 25.91], [1.55, 13.78, 25.55]], "largest_force_eV_per_A": 0.036}, "notes_on_the_results": {"warnings": ["Alone, the slab of SiC has states deep in its gap, as a face that isn't fully reconstructed does. Its bare levels, the dipole and the work may therefore be far from a real surface's, and so may the line-up where the crystals hardly bond."]}, "run_times": ["structure search with the learned potential PET-MAD and D3 (156 atoms): 472 s on 16 vCPUs (Intel Xeon).", "r²SCAN+rVV10 potentials and edges of a bulk crystal in our DFT code (12 atoms): 10 s on 16 vCPUs (AMD EPYC).", "HSE06 band edges of a bulk crystal in our DFT code (12 atoms): 13 s on 16 vCPUs (Intel Xeon).", "r²SCAN+rVV10 relaxation of a slab in our DFT code, 7 runs (72 to 156 atoms): 48 to 641 s each on 16 vCPUs (AMD EPYC).", "r²SCAN+rVV10 single point of a slab in our DFT code, 7 runs (72 to 156 atoms): 35 to 180 s each on 16 vCPUs (AMD EPYC, Intel Xeon)."]}